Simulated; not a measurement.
{"formula": "Ba6BiTe2At3", "space_group": "C2/m", "property": "Bader charges", "method": {"name": "r²SCAN+rVV10, with Bader's analysis of the density", "program": "our DFT code", "known_error": "In our tests on over 100 crystals, our DFT code's and VASP's mean charges of an element differed by 0.01 e in the median, and by about 0.3 e at most, in perchlorates, where our DFT code's match a calculation with all the electrons."}, "notes": ["A Bader charge is not an oxidation state: in a salt it's usually smaller, and in an alloy it also counts how the atoms share the space.", "Our own script averages the atoms' charges, and gives any maximum of the density on a bond between two like atoms of a non-metal or metalloid to those atoms.", "Electrons between the atoms, as in an electride, count as an atom's unless the density has a maximum there.", "The values leave out spin–orbit coupling.", "The remaining notes are on the crystal's structure and ground state.", "Nearly all the compounds of At from which the hull is built are copies of like elements' compounds, so a missing competing phase is likelier than usual.", "Spin–orbit coupling, left out unless a result names it, is strong in At. In our r²SCAN tests it raised four astatides' formation energies by 0.2 eV per At atom, lowered KAtF₄'s by as much, and narrowed the astatides' gaps by up to 0.9 eV."], "structure": {"cell": {"a": 8.695, "b": 15.061, "c": 8.714, "beta": 109.42}, "sites": [["Ba", "4i", 0.2568, 0, 0.7745], ["Ba", "8j", 0.2408, 0.166, 0.2248], ["Bi", "2a", 0, 0, 0], ["Te", "4g", 0, 0.3334, 0], ["At", "2d", 0, 0.5, 0.5], ["At", "4h", 0, 0.1672, 0.5]], "relaxed_in": "r²SCAN+rVV10", "starting_structure": "a guess, made by putting other elements into another crystal's structure, with its cell estimated from like compounds, by learned potentials and a fit to DFT's volumes"}, "values": {"mean_charges_e": {"Ba": 1.28, "Bi": -1.88, "Te": -1.53, "At": -0.9}, "mean_basin_volumes_Å3": {"Ba": 31.5, "Bi": 60.9, "Te": 55.6, "At": 59.0}}, "ground_state": {"method": "r²SCAN+rVV10", "program": "our DFT code", "energy_above_hull_meV_per_atom": 0, "magnetic_order": "none"}, "run_times": {"this_property": ["Our DFT code, r²SCAN+rVV10 single point with Bader charges (12 atoms, 192 k-points): 70 s on 16 vCPUs (Intel Xeon)."]}}